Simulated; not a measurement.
{"series": "Pairs of N on a site of O with a defect on a site of O in zircon-type HfSiO4, at the charge 0", "what_changes": "the partner", "about": "These values are gathered from the members' own records, and the series may have further members that aren't given here. A pair of members is compared in the methods that have both. The methods disagree on it if two put it in opposite orders, each by more than any stated margin, and it's otherwise too close to tell if one is within that margin. Signs are counted likewise. A percentage is null where the mean size is within the margin. Agreement between methods doesn't show that they're right.", "quantities": [{"quantity": "the relaxation volume, in Å³", "methods_and_checks": ["Plane-wave PAW DFT, from supercells' stresses, with each method on its own lattice. Against measurements, and as a share of their mean size, HSE06 missed the volumes of 12 dopants in Si, Ge, GaAs and diamond by 20% on average, the pressure shifts of 16 levels in Si, Ge, GaAs and InP by 19%, and the traceless dipoles of 6 defects in Si and diamond by 26%, with every clear sign right. Most of those levels' shifts are largely the band's own. No other host was checked, and so no oxide or nitride."], "members": [{"member": "F on a site of O", "HSE06": 3.1, "DD-r²SCAN": 2.9, "r²SCAN": 3.0}, {"member": "N on a site of O", "HSE06": 1.7, "DD-r²SCAN": 1.6, "r²SCAN": 1.7}], "agreement": {"margin": 0.7, "all methods": {"on_each_member's_sign": {"agree": 2, "disagree": 0}, "on_each_pair's_order": {"agree": 1, "disagree": 0}}, "DD-r²SCAN against HSE06": {"on_each_member's_sign": {"agree": 2, "disagree": 0}, "on_each_pair's_order": {"agree": 1, "disagree": 0}, "mean_difference": -0.15, "mean_absolute_difference_as_percent_of_the_mean_size": 6.3, "mean_absolute_difference_in_changes_between_members_as_percent_of_their_mean_size": 7.1}, "r²SCAN against HSE06": {"on_each_member's_sign": {"agree": 2, "disagree": 0}, "on_each_pair's_order": {"agree": 1, "disagree": 0}, "mean_difference": -0.05, "mean_absolute_difference_as_percent_of_the_mean_size": 2.1, "mean_absolute_difference_in_changes_between_members_as_percent_of_their_mean_size": 7.1}}}]}